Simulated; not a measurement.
{"film": "amorphous In–Ga–Zn oxide (In:Ga:Zn = 4:1:1)", "defect": "one added F", "series": "Added F atoms in amorphous In–Ga–Zn oxide (In:Ga:Zn = 4:1:1), from site to site", "method": "Plane-wave PAW DFT in our DFT code, at the one k-point (¼, ¼, ¼) and at the film's own fixed lattice. r²SCAN found the structures, with the middle of a smooth cutoff at 330 eV in the searches and then at 540 eV. HSE06, DD-PBE0 and HISS are single points at those structures, at 510 eV. DD-PBE0 has 1/ε∞ = 0.257 of exact exchange, by the film's calculated ε∞, and HISS is a double range-separated hybrid. An even number of electrons was relaxed without spin, and then tested for a lower magnetic state in r²SCAN, but not in the hybrids. \"HSE06, relaxed\" is no single point, but has each structure converged again in HSE06. At each charge DFT relaxed starting structures about the site. Where a first round of those gave a form of the wanted sort, with an even number of electrons, a learned potential proposed more. The lowest form of that sort was taken, which needn't be the lowest in the cell. Where hops were searched, it then settled, step by step, into any lower minimum that it reaches with its charge kept, either over less than 0.2 eV or, if that minimum is no hop away, by a way no higher than its lowest hop. The film wasn't annealed about it. Only the ion F⁻ was searched, between the film's atoms or in the place of an O that it pushes out. The first starts lay within about 3.5 Å of the chosen O, and were followed wherever they relaxed to. A hop moves the defect by over 1.5 Å, or changes which anions are bonded to each other. It keeps its charge all the way, and in r²SCAN has a barrier back of at least 0.15 eV. Ways on which the charge leaves for a band weren't aimed at, and don't count. A move of under 2.5 Å counts only if the ion both loses a metal and gains one. Changing places with an O was hardly searched. A hop may only cross the void that it's in, and leaving that can take several times as much, so the lowest doesn't show how mobile it is. A hop's barrier is r²SCAN's highest saddle over the start, with no zero-point energy or correction for images. Where it has several, those within 0.1 eV of that one were tested too, and some lower ones, as where its prefactor is large. Its rate adds the waiting time over any of them that lengthens the wait by a quarter or more in some method. An untested one may still be the slowest. A rate is along that one way, and counts no time in any minimum but the start. A hop's end may fall further. A single hop may be undone, so these aren't the activation energies of diffusion. Climbing-image nudged elastic bands (NEBs) ran towards the likeliest neighbouring minima. A saddle was sought at each hump, and any that converged was relaxed down both sides, until saddles, or NEBs with no hump, joined the two ends, or a few rounds had run. The lowest hops found are given, with each sort of end in turn. Rates are from harmonic transition-state theory with quantum modes and no thermal expansion, times Skodje and Truhlar's tunnelling factor for a parabolic barrier. A prefactor is one saddle's rate divided by exp(−barrier/kT), so it includes the zero-point energy, which the barrier leaves out. Every method's rate has r²SCAN's prefactor, in which any other mode within 15 cm⁻¹ of zero counts as 15. The modes are the whole cell's, at the lower cutoff. Structures and charges are r²SCAN's. A way that was still unjoined after a few rounds of NEBs was dropped, unless those put it under every joined hop, in which case more were run. In, Ga and Zn count as bonded to O, F or N within 2.65, 2.35 and 2.5 Å, and to Cl within 0.35 more. Two anions are bonded within 2.1 Å, or 2.3 with Cl. A metal's count of O leaves out an added O₂. Its bond to O is broken or made if it passes that length by 0.15 Å on both sides.", "film's_making": "The film is modelled by 7 cubic, periodic and stoichiometric cells of 174 atoms, with no surface and no hydrogen of their own. A learned potential cooled each from a melt, at 10 K/ps from 1,900 to 700 K, at no pressure. 1 more of this film's cells was dropped for beginning to crystallise. r²SCAN relaxed the cells to zero pressure, though a cube keeps a shear stress of about 1 GPa, and aged them: it put a vacancy (neutral, and +2) or a proton at each O, or a hydride beside each metal atom, relaxed, undid that and relaxed again, and kept any form that was over 0.04 eV lower with no O–O or metal–metal bond. A wider search can still find lower ones. A sputtered or ALD film isn't made so, and its structure may differ.", "known_errors": "At 14 sites of seven such defects in two compositions, r²SCAN's search was repeated with about twice the starts and paths. Two, of F and Cl in an O's place, found lower starts and hadn't ended. Of the others' 14 lowest barriers, eight stayed within 0.05 eV, and six fell, by 3 to 23%, so a lower hop is often missed. Converged again in cells four times as large, in r²SCAN at the lower cutoff, 13 barriers moved by 0.06 eV (root mean square; 4% of their mean), and one of them by about 20%. Another, which moves 26 atoms, didn't converge there. At the same structures, 94 r²SCAN barriers, none of them O₂'s, differed in VASP by 0.05 eV (root mean square; 4% of their mean), and the oxide ion's by 9%. Against the RPA at the same structures, 131 barriers of F, Cl, N₂ and the oxide ion differed by 8% in r²SCAN, 4% in HSE06, 5% in DD-PBE0 and 14% in HISS (root mean squares, over their mean of 1.3 eV). These defects' prefactors weren't tested, and nor was the harmonic approximation.", "lab_check": "We know of no measured barrier or rate that is surely this defect's, so these values are unchecked.", "cell": {"atoms": "In48 Ga12 Zn12 O102", "side_Å": 13.16, "film's_density_g/cm³": 6.37}, "site": "cell 1, site 140, an O that was chosen at random, apart from its cell's others", "charges": [{"charge": "−1", "start": {"it_is": "a fluoride ion", "its_anions": [{"atom": "F", "its_metals_(and_how_many_O_each_has)": "In at 2.16 Å (5 O), In at 2.26 Å (5 O), In at 2.38 Å (5 O)", "Bader_charge_e": -0.81}]}, "search": "21 relaxations at neighbouring places, 23 NEBs and 28 saddles, some of which may be the same", "hops": [{"hop": "F moves to another place", "its_move_Å": 2.73, "its_metals": {"kept": "In", "lost": "In2", "gained": "Zn"}, "saddles_on_the_way": 2, "film's_change": {"furthest_move": "F by 2.73 Å", "move_over_0.5_Å": "1 F, 4 O, 2 Zn and 2 In", "bonds_broken": "3 In–O and 2 Zn–O", "bonds_made": "3 In–O and 3 Zn–O"}, "saddle": {"its_unstable_mode_moves_most": "O", "its_anions": [{"atom": "F", "its_metals_(and_how_many_O_each_has)": "In at 2.14 Å (4 O), In at 2.20 Å (6 O), In at 2.48 Å (5 O), In at 2.58 Å (5 O)", "Bader_charge_e": -0.8}], "moving_O's_metals": "Ga at 1.77 Å (4 O), Zn at 1.88 Å (4 O), Zn at 2.30 Å (5 O)", "atoms_within_3.5_Å_of_the_moving_O_xyz": "O 0.00 0.00 0.00; Ga 1.73 -0.16 -0.31; Zn -0.85 -0.67 1.54; Zn -1.79 -0.61 -1.31; F 0.57 2.13 -1.49; O -2.14 -1.73 0.22; O -1.04 0.47 -2.70; O -2.62 1.23 -0.49; O 2.58 1.47 0.22; O 2.57 -1.48 0.69; O 2.34 0.02 -2.05; O 0.47 -1.04 2.91; In 0.91 2.96 0.44; O -2.48 0.21 2.08; In -1.56 2.64 -1.67", "imaginary_wavenumber_cm⁻¹": 74}, "end": {"it_is": "a fluoride ion", "its_anions": [{"atom": "F", "its_metals_(and_how_many_O_each_has)": "Zn at 2.07 Å (3 O), In at 2.20 Å (4 O)", "Bader_charge_e": -0.81}]}, "end_over_the_start_eV": {"r²SCAN": 0.45, "HSE06": 0.4, "DD-PBE0": 0.4, "HISS": 0.41, "HSE06, relaxed": 0.4}, "barrier_eV": {"r²SCAN": 0.9, "HSE06": 0.92, "DD-PBE0": 0.92, "HISS": 0.92, "HSE06, relaxed": 0.92}, "barrier's_range_across_methods": {"eV": 0.03, "percent_of_their_mean": 3}, "zero-point_change_eV": 0.01, "rates": {"100 °C": {"prefactor_THz": 8.3, "log10_of_the_rate_per_second": {"r²SCAN": 0.8, "HSE06": 0.4, "DD-PBE0": 0.5, "HISS": 0.5, "HSE06, relaxed": 0.5}, "range_in_decades": 0.4}, "250 °C": {"prefactor_THz": 9.2, "log10_of_the_rate_per_second": {"r²SCAN": 4.3, "HSE06": 4.1, "DD-PBE0": 4.1, "HISS": 4.1, "HSE06, relaxed": 4.1}, "range_in_decades": 0.3}, "400 °C": {"prefactor_THz": 9.6, "log10_of_the_rate_per_second": {"r²SCAN": 6.3, "HSE06": 6.1, "DD-PBE0": 6.1, "HISS": 6.1, "HSE06, relaxed": 6.1}, "range_in_decades": 0.2}}}, {"hop": "F moves to another place", "its_move_Å": 3.25, "its_metals": {"kept": "none", "lost": "In3", "gained": "GaZn2"}, "saddles_on_the_way": 1, "film's_change": {"furthest_move": "F by 3.25 Å", "move_over_0.5_Å": "1 F and 2 O", "bonds_broken": "2 In–O and 1 Zn–O", "bonds_made": "2 In–O and 1 Zn–O"}, "saddle": {"its_unstable_mode_moves_most": "F", "its_anions": [{"atom": "F", "its_metals_(and_how_many_O_each_has)": "Ga at 1.94 Å (4 O), Zn at 2.14 Å (4 O), In at 2.43 Å (5 O)", "Bader_charge_e": -0.81}], "atoms_within_3.5_Å_of_the_moving_F_xyz": "F 0.00 0.00 0.00; Ga 1.60 0.46 0.99; Zn -1.85 -0.95 -0.50; In 0.63 0.84 -2.19; O 2.30 0.51 -0.81; O -1.18 -0.20 -2.22; O 0.38 1.37 2.13; O -1.98 -1.20 1.45; Zn -0.97 0.11 2.63; O -0.77 -2.66 -1.05; O 2.15 -1.12 1.88; O -2.66 1.63 0.77; Zn 0.96 -3.12 -0.28", "imaginary_wavenumber_cm⁻¹": 75}, "end": {"it_is": "a fluoride ion", "its_anions": [{"atom": "F", "its_metals_(and_how_many_O_each_has)": "Ga at 1.94 Å (4 O), Zn at 2.01 Å (3 O), Zn at 2.26 Å (4 O)", "Bader_charge_e": -0.81}]}, "end_over_the_start_eV": {"r²SCAN": 0.26, "HSE06": 0.15, "DD-PBE0": 0.15, "HISS": 0.07, "HSE06, relaxed": 0.15}, "barrier_eV": {"r²SCAN": 1.21, "HSE06": 1.2, "DD-PBE0": 1.2, "HISS": 1.31, "HSE06, relaxed": 1.2}, "barrier's_range_across_methods": {"eV": 0.11, "percent_of_their_mean": 9}, "zero-point_change_eV": -0.02, "rates": {"100 °C": {"prefactor_THz": 8.5, "log10_of_the_rate_per_second": {"r²SCAN": -3.4, "HSE06": -3.2, "DD-PBE0": -3.3, "HISS": -4.8, "HSE06, relaxed": -3.3}, "range_in_decades": 1.6}, "250 °C": {"prefactor_THz": 7.8, "log10_of_the_rate_per_second": {"r²SCAN": 1.3, "HSE06": 1.4, "DD-PBE0": 1.3, "HISS": 0.3, "HSE06, relaxed": 1.3}, "range_in_decades": 1.1}, "400 °C": {"prefactor_THz": 7.5, "log10_of_the_rate_per_second": {"r²SCAN": 3.8, "HSE06": 3.9, "DD-PBE0": 3.9, "HISS": 3.1, "HSE06, relaxed": 3.9}, "range_in_decades": 0.9}}}], "barriers_of_the_other_hops_that_were_found,_in_r²SCAN_at_the_lower_cutoff_eV": [1.59, 1.67, 2.07]}], "note_on_the_runs": "A run of rough relaxations has up to four, with the time of all and the steps of the longest.", "run_times": ["rough r²SCAN relaxations of a search, in our DFT code, 6 runs (175 atoms): 132 to 707 s each on 4 vCPUs (AMD EPYC).", "rough r²SCAN bands, with their saddles and descents, in our DFT code, 23 runs (175 atoms): 354 to 8,574 s each on 4 vCPUs (AMD EPYC, Intel Xeon).", "r²SCAN saddle search and single point, in our DFT code, 2 runs (175 atoms): 283 to 313 s each on 8 vCPUs (AMD EPYC).", "single points in HSE06, DD-PBE0, HISS, with the search for lower states, in our DFT code, 2 runs (175 atoms): 848 to 1,093 s each on 16 vCPUs (AMD EPYC).", "HSE06 saddle search and single point, in our DFT code, 2 runs (175 atoms): 35 to 48 s each on one H100.", "r²SCAN relaxation and single point, in our DFT code, 2 runs (175 atoms): 241 to 244 s each on 8 vCPUs (AMD EPYC).", "single points in HSE06, DD-PBE0, HISS, with the search for lower states, in our DFT code, 2 runs (175 atoms): 66 to 78 s each on one H100.", "HSE06 relaxation and single point, in our DFT code (175 atoms): 27 s on one H100.", "the whole cell's rough r²SCAN force constants, by finite differences, in our DFT code, 3 runs (175 atoms): 226 to 272 s each on one H100.", "HSE06 relaxation and single point, in our DFT code (175 atoms): 644 s on 16 vCPUs (Intel Xeon)."]}